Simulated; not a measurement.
{"series": "Co clusters on Ru(0001), with a quarter layer of O in hcp hollows (2×2)", "what_changes": "the number of atoms", "about": "These values are gathered from the members' own records, and the series may have further members that aren't given here. A pair of members is compared in the methods that have both. The methods disagree on it if two put it in opposite orders, each by more than any stated margin, and it's otherwise too close to tell if one is within that margin. Signs are counted likewise. A percentage is null where the mean size is within the margin. Agreement between methods doesn't show that they're right.", "quantities": [{"quantity": "binding of the last atom, against a lone adatom, in eV", "methods_and_checks": ["Slab DFT in our DFT code, on the lowest flat and heaped clusters that a search with learned potentials and DFT found. Each semilocal method relaxed those, and any hybrid's or VASP's values are single points. A positive binding is a gain. One that breaks or much stretches a bond of the slab counts as reacted, and is used only where no other was found, or where most clusters react. A cluster is heaped if an atom sits on top of others, or stands over 1.2 Å above one and clearly further from the slab, so an upright one counts. Any other is called flat, and can be tilted, puckered or even three-dimensional. Either may be a saddle. This method missed our own marks against measurements. In r²SCAN+rVV10, dimers' binding on metals had a median error of 47% (0.09 eV; always guessing the measured median gives 34%), too strong in 6 of 14, with the right sign in 10 of 11 changes over 0.1 eV. Lone atoms' binding, nearly all on metals, had a median error of 26% (0.53 eV; always guessing the measured median gives 15%), too strong in 21 of 26, with the right sign in 48 of 62 changes over 0.1 eV. Whether the flat cluster of six is the lower gave the observed wetting in 50 of 59 pairs, and wrongly said 'wets' in 9 and 'does not wet' in 0, while guessing that metals alone are wetted gets 50. No nitride, silica or passivated face was among these. The search can miss a form's lowest cluster, and the slab, its mesh or a sheet's cell can be too small. A search of twice the effort from another seed, on 25 random pairs whose surface mostly stays intact, ended over 0.1 eV lower for 8 of 129 structures and as much higher for 1 (by at most 1.2 eV, or 11% of that one's binding against free atoms). It found 6 forms that the first hadn't, and missed 3. With a denser mesh (and a metal one layer thicker) or a wider sheet, the binding per atom of 12 clusters of four against free atoms moved by at most 0.09 eV (2%). Heaped less flat moved by at most 0.11 eV (10% of its mean size), but for one case whose new search missed the lowest heap, by 2.0 eV."], "members": [{"member": "2 atoms", "note": "A reacted structure lies 0.5 eV lower in r²SCAN+rVV10. Its own record lists doubts.", "r²SCAN+rVV10": 0.63, "RPBE": 0.5}, {"member": "3 atoms", "note": "Its own record lists doubts.", "r²SCAN+rVV10": 1.13, "RPBE": 1.24}, {"member": "4 atoms", "note": "A reacted structure lies 0.7 eV lower in r²SCAN+rVV10. Its own record lists doubts.", "r²SCAN+rVV10": 0.55, "RPBE": 0.74}, {"member": "5 atoms", "note": "A reacted structure lies 1.1 eV lower in r²SCAN+rVV10. Its own record lists doubts.", "r²SCAN+rVV10": 0.54, "RPBE": 0.71}], "agreement": {"margin": 0.05, "RPBE against r²SCAN+rVV10": {"on_each_member's_sign": {"agree": 4, "disagree": 0}, "on_each_pair's_order": {"agree": 3, "disagree": 2, "too_close_to_tell": 1}, "mean_difference": 0.085, "mean_absolute_difference_as_percent_of_the_mean_size": 21.1, "mean_absolute_difference_in_changes_between_members_as_percent_of_their_mean_size": 55.1}}}, {"quantity": "energy per atom over the bulk metal, in eV", "methods_and_checks": ["Slab DFT in our DFT code, on the lowest flat and heaped clusters that a search with learned potentials and DFT found. Each semilocal method relaxed those, and any hybrid's or VASP's values are single points. A positive binding is a gain. One that breaks or much stretches a bond of the slab counts as reacted, and is used only where no other was found, or where most clusters react. A cluster is heaped if an atom sits on top of others, or stands over 1.2 Å above one and clearly further from the slab, so an upright one counts. Any other is called flat, and can be tilted, puckered or even three-dimensional. Either may be a saddle. This method missed our own marks against measurements. In r²SCAN+rVV10, dimers' binding on metals had a median error of 47% (0.09 eV; always guessing the measured median gives 34%), too strong in 6 of 14, with the right sign in 10 of 11 changes over 0.1 eV. Lone atoms' binding, nearly all on metals, had a median error of 26% (0.53 eV; always guessing the measured median gives 15%), too strong in 21 of 26, with the right sign in 48 of 62 changes over 0.1 eV. Whether the flat cluster of six is the lower gave the observed wetting in 50 of 59 pairs, and wrongly said 'wets' in 9 and 'does not wet' in 0, while guessing that metals alone are wetted gets 50. No nitride, silica or passivated face was among these. The search can miss a form's lowest cluster, and the slab, its mesh or a sheet's cell can be too small. A search of twice the effort from another seed, on 25 random pairs whose surface mostly stays intact, ended over 0.1 eV lower for 8 of 129 structures and as much higher for 1 (by at most 1.2 eV, or 11% of that one's binding against free atoms). It found 6 forms that the first hadn't, and missed 3. With a denser mesh (and a metal one layer thicker) or a wider sheet, the binding per atom of 12 clusters of four against free atoms moved by at most 0.09 eV (2%). Heaped less flat moved by at most 0.11 eV (10% of its mean size), but for one case whose new search missed the lowest heap, by 2.0 eV."], "members": [{"member": "2 atoms", "note": "A reacted structure lies 0.5 eV lower in r²SCAN+rVV10. Its own record lists doubts.", "r²SCAN+rVV10": 1.15, "RPBE": 1.31}, {"member": "3 atoms", "note": "Its own record lists doubts.", "r²SCAN+rVV10": 0.88, "RPBE": 0.97}, {"member": "4 atoms", "note": "A reacted structure lies 0.7 eV lower in r²SCAN+rVV10. Its own record lists doubts.", "r²SCAN+rVV10": 0.89, "RPBE": 0.93}, {"member": "5 atoms", "note": "A reacted structure lies 1.1 eV lower in r²SCAN+rVV10. Its own record lists doubts.", "r²SCAN+rVV10": 0.9, "RPBE": 0.92}], "agreement": {"margin": 0.04, "RPBE against r²SCAN+rVV10": {"on_each_member's_sign": {"agree": 4, "disagree": 0}, "on_each_pair's_order": {"agree": 3, "disagree": 0, "too_close_to_tell": 3}, "mean_difference": 0.0775, "mean_absolute_difference_as_percent_of_the_mean_size": 8.1, "mean_absolute_difference_in_changes_between_members_as_percent_of_their_mean_size": 57.3}}}, {"quantity": "heaped less flat, for the whole cluster (positive if flat is lower), in eV", "methods_and_checks": ["Slab DFT in our DFT code, on the lowest flat and heaped clusters that a search with learned potentials and DFT found. Each semilocal method relaxed those, and any hybrid's or VASP's values are single points. A positive binding is a gain. One that breaks or much stretches a bond of the slab counts as reacted, and is used only where no other was found, or where most clusters react. A cluster is heaped if an atom sits on top of others, or stands over 1.2 Å above one and clearly further from the slab, so an upright one counts. Any other is called flat, and can be tilted, puckered or even three-dimensional. Either may be a saddle. This method missed our own marks against measurements. In r²SCAN+rVV10, dimers' binding on metals had a median error of 47% (0.09 eV; always guessing the measured median gives 34%), too strong in 6 of 14, with the right sign in 10 of 11 changes over 0.1 eV. Lone atoms' binding, nearly all on metals, had a median error of 26% (0.53 eV; always guessing the measured median gives 15%), too strong in 21 of 26, with the right sign in 48 of 62 changes over 0.1 eV. Whether the flat cluster of six is the lower gave the observed wetting in 50 of 59 pairs, and wrongly said 'wets' in 9 and 'does not wet' in 0, while guessing that metals alone are wetted gets 50. No nitride, silica or passivated face was among these. The search can miss a form's lowest cluster, and the slab, its mesh or a sheet's cell can be too small. A search of twice the effort from another seed, on 25 random pairs whose surface mostly stays intact, ended over 0.1 eV lower for 8 of 129 structures and as much higher for 1 (by at most 1.2 eV, or 11% of that one's binding against free atoms). It found 6 forms that the first hadn't, and missed 3. With a denser mesh (and a metal one layer thicker) or a wider sheet, the binding per atom of 12 clusters of four against free atoms moved by at most 0.09 eV (2%). Heaped less flat moved by at most 0.11 eV (10% of its mean size), but for one case whose new search missed the lowest heap, by 2.0 eV."], "members": [{"member": "3 atoms", "note": "Its own record lists doubts.", "r²SCAN+rVV10": 1.8, "RPBE": 1.47}, {"member": "4 atoms", "note": "A reacted structure lies 0.7 eV lower in r²SCAN+rVV10. Its own record lists doubts.", "r²SCAN+rVV10": 0.66, "RPBE": 0.36}, {"member": "5 atoms", "note": "A reacted structure lies 1.1 eV lower in r²SCAN+rVV10. Its own record lists doubts.", "r²SCAN+rVV10": 0.29, "RPBE": 0.13}], "agreement": {"margin": 0.05, "RPBE against r²SCAN+rVV10": {"on_each_member's_sign": {"agree": 3, "disagree": 0}, "on_each_pair's_order": {"agree": 3, "disagree": 0}, "mean_difference": -0.263, "mean_absolute_difference_as_percent_of_the_mean_size": 28.7, "mean_absolute_difference_in_changes_between_members_as_percent_of_their_mean_size": 11.3}}}]}